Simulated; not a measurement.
{"series": "Adsorption of the fluoromethanes on bare Cu₂O(111)", "what_changes": "the number of F", "about": "These values are gathered from the members' own records, and the series may have further members that aren't given here. A pair of members is compared in the methods that have both. The methods disagree on it if two put it in opposite orders, each by more than any stated margin, and it's otherwise too close to tell if one is within that margin. Signs are counted likewise. A percentage is null where the mean size is within the margin. Agreement between methods doesn't show that they're right.", "quantities": [{"quantity": "adsorption energy, in eV", "methods_and_checks": ["Plane-wave PAW DFT, with one adsorbate in a periodic slab's cell. A learned potential proposed the poses, r²SCAN+rVV10 relaxed the best, and the other functionals took its lowest structure, which they relaxed again on metals and left as it was elsewhere, so another form may be lower in them. Each value is for the lowest structure found in which the adsorbate stays whole, counted from the clean slab and the free adsorbate, and is negative for binding. A member that reacted in every start, or in effect in its lowest structure, is missing. Reactions weren't searched for and no barrier was calculated, so a member with no remark on a lower product may be only metastable too. Members can also differ in their cell, as each one's coverage shows, and unlike surfaces in their slab's thickness and in how fully they're ended."], "members": [{"member": "CH4", "note": "0.8 per nm²; C bonded to the surface's Cu at 2.26 Å; counted from a metastable form of the clean slab; its own record has a doubt", "r²SCAN+rVV10": -0.33, "rev-vdW-DF2": -0.24, "RPBE-D3": -0.27, "HSE06-D3": -0.39, "ωB97M-V": -0.43}, {"member": "CHF3", "note": "0.8 per nm²; no bond to the surface; counted from a metastable form of the clean slab; its class is unchecked against measurements", "r²SCAN+rVV10": -0.38, "rev-vdW-DF2": -0.24, "RPBE-D3": -0.27, "HSE06-D3": -0.32, "ωB97M-V": -0.39}, {"member": "CF4", "note": "0.8 per nm²; no bond to the surface; counted from a metastable form of the clean slab; its class is unchecked against measurements", "r²SCAN+rVV10": -0.28, "rev-vdW-DF2": -0.14, "RPBE-D3": -0.16, "HSE06-D3": -0.19, "ωB97M-V": -0.24}], "agreement": {"margin": 0.05, "all methods": {"on_each_member's_sign": {"agree": 3, "disagree": 0}, "on_each_pair's_order": {"agree": 1, "disagree": 0, "too_close_to_tell": 2}}, "rev-vdW-DF2 against r²SCAN+rVV10": {"on_each_member's_sign": {"agree": 3, "disagree": 0}, "on_each_pair's_order": {"agree": 1, "disagree": 0, "too_close_to_tell": 2}, "mean_difference": 0.123, "mean_absolute_difference_as_percent_of_the_mean_size": 37.4, "mean_absolute_difference_in_changes_between_members_as_percent_of_their_mean_size": 50.0}, "RPBE-D3 against r²SCAN+rVV10": {"on_each_member's_sign": {"agree": 3, "disagree": 0}, "on_each_pair's_order": {"agree": 1, "disagree": 0, "too_close_to_tell": 2}, "mean_difference": 0.0967, "mean_absolute_difference_as_percent_of_the_mean_size": 29.3, "mean_absolute_difference_in_changes_between_members_as_percent_of_their_mean_size": 60.0}, "HSE06-D3 against r²SCAN+rVV10": {"on_each_member's_sign": {"agree": 3, "disagree": 0}, "on_each_pair's_order": {"agree": 1, "disagree": 0, "too_close_to_tell": 2}, "mean_difference": 0.03, "mean_absolute_difference_as_percent_of_the_mean_size": 21.2, "mean_absolute_difference_in_changes_between_members_as_percent_of_their_mean_size": 150.0}, "ωB97M-V against r²SCAN+rVV10": {"on_each_member's_sign": {"agree": 3, "disagree": 0}, "on_each_pair's_order": {"agree": 1, "disagree": 0, "too_close_to_tell": 2}, "mean_difference": -0.0233, "mean_absolute_difference_as_percent_of_the_mean_size": 15.2, "mean_absolute_difference_in_changes_between_members_as_percent_of_their_mean_size": 140.0}}}]}